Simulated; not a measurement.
{"reaction": "HfF4 + SiH2Cl2 → Hf(SiHCl2)F3 + HF", "what": "Silylation in the gas: the SiHCl2 of SiH2Cl2 takes the place of F on Hf, and that leaves with its H.", "about": "One reaction of two uncharged molecules in the gas. The first is a precursor for atomic layer or chemical vapour deposition, a fragment of one or the product of its earlier exchanges, and the other a co-reactant, etchant, by-product or radical that it may meet. Such reactions run where doses overlap, and are only analogues of those on a surface. The reaction was listed by rule, so the same pair may react faster in another way, and its molecules may never have been made. Each is taken as a monomer, though some, such as BH3 and many of Al's, dimerise. Formulas show which atoms are joined, and no multiple bonds.", "method": {"program": "PySCF 2.15.1, in Gaussian basis sets with density fitting. Elements beyond Kr have scalar-relativistic core potentials, and lighter ones no relativity.", "search": "The learned potential OrbMol-v2 searched each molecule's shapes, conformers and spins. It sought the path from random guesses with the bonds half made, and by drawing the free molecules together, and followed each saddle down on both sides. Isomers of one complex are taken to interconvert freely.", "structures": "The lowest few forms of each molecule and the lowest path's saddles were relaxed in ωB97X-D3(BJ), in def2-TZVP with def2-SVP on C and H. So were that path's intermediates, and the reactants' complex and the deepest one where the potential binds them by over 34 kJ/mol, in one whole spin. That functional also gave the harmonic vibrations (by finite differences), the dipoles, the Mayer bond orders and the Hirshfeld charges, whose free atoms are spherical, spin-restricted Hartree–Fock ones.", "energies": "Single points on those structures in def2-TZVPD, with no counterpoise correction. ωB97M-V is the main method, and each molecule has the spin that is lowest in it. Open shells are unrestricted, and so is a singlet saddle, pair's complex or molecule with a partly filled d shell, where ωB97X-D3(BJ) finds that lower. Those states were tested for stability only in that functional, from which the others start. The d⁰ molecules of Cr, Ru and Os were tested too, unless a doubt says otherwise, but are taken as open shells only where all four functionals prefer that by 8 kJ/mol or more, since exact exchange favours it. Other singlet molecules are restricted and untested. r²SCAN has no exact exchange, and usually puts barriers too low. Spin–orbit coupling is left out, but for the levels of free O, OH and halogen atoms, which are from separate first-order PBE0 runs in our DFT code.", "CCSD(T)": "On restricted Hartree–Fock orbitals with a frozen core, in def2-TZVPP, plus MP2's change on going to def2-QZVPP. It isn't extrapolated to a complete basis. Transition metals' outer s and p shells, and the d shells of Ga to Br and In to I, are correlated in these valence bases with no counterpoise correction, which overbinds their saddles and complexes (by up to 26 kJ/mol, or 39%, in a few tests in MP2).", "thermal_terms": "Ideal gases at 1 bar, of rigid rotors with unscaled harmonic vibrations, each in one conformer. The entropy of modes under about 100 cm⁻¹ is damped by Grimme's formula. All the methods share these terms.", "rates": "Transition-state theory from the free reactants over each saddle, with Eckart's tunnelling. That is in series with their meeting, as hard spheres 5 Å across, and with the products' parting, by detailed balance with such a meeting (or for a single product, with its falling apart at kT/h). They're forward rates, in the limit of high pressure, with any complex in a steady state. An error of 10 kJ/mol changes one eightfold at 300 °C. The shared entropies' error can be tenfold too, and isn't in the spread."}, "known_errors": ["Against measurements on small molecules, ωB97M-V missed three of our five marks. Its reaction enthalpies are off by 7 kJ/mol on average (8%) in 27 cases with no transition metal, which passed, and by 20 (24%) in 14 with one, which missed. Its 16 rates of abstraction are off threefold on average, which passed. Its 12 other rates are off twentyfold, and their changes between like cases by 106%, which missed. The worst are its only two of transition metals: Ti(NMe2)4 with NH3 is ten million times too slow, for no known reason, and Fe(CO)4 with H2, which changes spin, 20,000 times too fast. Its 20 activation energies are off by 7 kJ/mol (42%), which missed. In that order CCSD(T), which lacks that Ti case, is off by 6%, 16%, elevenfold, eightfold and 21%. Four more cases have no calculated rate. Nearly all the rates are of silanes and germanes, and none is of Mo, W, Ru, Rh or Ir, nor of an exchange between centres, a silylation, an addition to an oxo or a transfer of O.", "In 47 random cases with a rate, most of them small, a separate search from other random starts gave one over ten times higher in 1 (2%), by 300,000 times, and over ten times lower in 2.", "DFT refines only the potential's lowest saddle for a stage, unless that fails. "], "molecules": {"HfF4": {"spin": "singlet", "reacting_bonds": ["Hf–F 1.90 Å, order 0.98"], "charges_e": ["Hf +1.07"], "dipole_D": 0.01, "symmetry_number": 12}, "SiH2Cl2": {"spin": "singlet", "reacting_bonds": ["H–Si 1.47 Å, order 0.94"], "dipole_D": 1.23, "symmetry_number": 2}, "Hf(SiHCl2)F3": {"spin": "singlet", "reacting_bonds": ["Hf–Si 2.67 Å, order 0.74"], "charges_e": ["Hf +0.80"], "dipole_D": 1.76, "symmetry_number": 1}, "HF": {"spin": "singlet", "reacting_bonds": ["H–F 0.93 Å, order 0.97"], "dipole_D": 1.9, "symmetry_number": 1}}, "reaction_enthalpy_at_298_K_kJ_mol": {"ωB97M-V": 218.6, "PW6B95-D3(BJ)": 210.5, "PBE0-D3(BJ)": 206.6, "r²SCAN-D4": 221.9, "CCSD(T)": 218.0, "range": "15.3 kJ/mol, 7% of their mean size", "signs": "agree"}, "of_which_zero_point_kJ_mol": -2.2, "reaction_entropy_at_298_K_J_mol_K": 2.6, "ωB97M-V_reaction_free_energy_at_1_bar_kJ_mol": {"100 °C": 218.4, "200 °C": 219.0, "300 °C": 219.5, "400 °C": 220.1}, "paths": [{"whole_spin": "singlet", "tries": 240, "path": "The lowest found. A lower one may exist.", "stages": [{"saddle_between": "the reactants' complex and the products' complex, by descents in DFT", "imaginary_mode_cm-1": "225i", "enthalpy_over_the_free_reactants_at_298_K_kJ_mol": {"ωB97M-V": 197.9, "PW6B95-D3(BJ)": 193.3, "PBE0-D3(BJ)": 185.9, "r²SCAN-D4": 186.2, "CCSD(T)": 201.9, "range": "16.0 kJ/mol, 8% of their mean size", "signs": "agree"}, "of_which_zero_point_kJ_mol": -0.8, "entropy_at_298_K_J_mol_K": -149.9, "parting": ["Hf–F 2.25 Å, order 0.34", "H–Si 2.00 Å, order 0.29"], "forming": ["Hf–Si 2.87 Å, order 0.40", "H–F 1.05 Å, order 0.62"], "other_bonds_between_the_two": ["Hf–Cl 2.70 Å, order 0.35"], "charge_on_the_first_reactants_atoms_e": -0.14, "structure_Å": "Hf 0.00 0.00 0.00; F 1.48 0.36 1.13; F -1.87 0.48 -1.17; F -0.39 -1.85 0.14; F 0.88 0.28 -1.66; Cl 0.05 3.53 1.95; Si -1.33 2.32 1.06; H -1.68 1.39 -0.68; H -2.66 2.93 1.31; Cl -1.45 0.49 2.23"}], "lowest_complexes_found": [{"what": "the products' complex", "enthalpy_over_the_free_reactants_at_298_K_kJ_mol": {"ωB97M-V": 155.9, "PW6B95-D3(BJ)": 153.3, "PBE0-D3(BJ)": 143.0, "r²SCAN-D4": 153.8, "range": "12.9 kJ/mol, 9% of their mean size", "signs": "agree"}, "entropy_at_298_K_J_mol_K": -135.8, "parting": ["Hf–F 2.31 Å, order 0.28", "H–Si 2.70 Å, order 0.00"], "forming": ["Hf–Si 2.76 Å, order 0.78", "H–F 0.98 Å, order 0.78"], "charge_on_the_first_reactants_atoms_e": -0.08}]}], "rates": {"°C": [100, 200, 300, 400], "log10_rate_constant_cm3_per_molecule_and_s": {"ωB97M-V": [-42.1, -36.1, -32.2, -29.5], "PW6B95-D3(BJ)": [-41.4, -35.6, -31.8, -29.1], "PBE0-D3(BJ)": [-40.4, -34.8, -31.1, -28.5], "r²SCAN-D4": [-40.7, -34.9, -31.2, -28.6], "CCSD(T)": [-42.6, -36.6, -32.6, -29.8], "range": [2.2, 1.8, 1.5, 1.3]}, "ωB97M-V_log10_chance_per_collision": [-32.5, -26.6, -22.7, -20.0], "ωB97M-V_limited_at_300_°C_by": "a saddle", "ωB97M-V_tunnelling_factor_at_the_highest_saddle": [1.0, 1.0, 1.0, 1.0]}, "notes_on_the_results": {"doubts": ["In the product an atom bridges the metal and a Si (Si–Cl 2.19 Å, order 0.86), which its formula doesn't show."]}, "run_times": ["search over shapes, conformers and spins, with the learned potential OrbMol-v2, 4 runs (2 to 8 atoms): 12 to 37 s each on 4 vCPUs (AMD EPYC, Intel Xeon).", "ωB97X-D3(BJ) relaxations and vibrations, and single points in four functionals, in PySCF, 2 runs (5 to 8 atoms): 80 to 383 s each on 8 vCPUs (AMD EPYC).", "ωB97X-D3(BJ) relaxations and vibrations, and single points in four functionals, in PySCF, 2 runs (2 to 5 atoms): 10 to 66 s each on 4 vCPUs (AMD EPYC).", "search for a reaction's path, with the learned potential OrbMol-v2, 2 runs (10 atoms): 253 to 433 s each on 16 vCPUs (AMD EPYC).", "ωB97X-D3(BJ) saddle search and vibrations, and single points in four functionals, in PySCF (10 atoms): 1,711 s on 8 vCPUs (AMD EPYC).", "ωB97X-D3(BJ) relaxation of a complex, its vibrations, and single points in four functionals, in PySCF (10 atoms): 1,044 s on 8 vCPUs (Intel Xeon).", "CCSD(T) in a triple-zeta basis, and MP2 in that and a quadruple-zeta one, in PySCF, 2 runs (8 to 10 atoms): 1,964 to 2,342 s each on 16 vCPUs (AMD EPYC, Intel Xeon).", "CCSD(T) in a triple-zeta basis, and MP2 in that and a quadruple-zeta one, in PySCF (5 atoms): 209 s on 8 vCPUs (AMD EPYC).", "CCSD(T) in a triple-zeta basis, and MP2 in that and a quadruple-zeta one, in PySCF, 2 runs (2 to 5 atoms): 4 to 63 s each on 4 vCPUs (AMD EPYC)."]}